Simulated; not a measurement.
{"formula": "Mg3Ta6O11", "space_group": "P-3m1", "property": "quasiparticle band gap", "method": {"name": "G₀W₀ from r²SCAN, without phonons or spin–orbit coupling, but for the values that name the coupling", "program": "dft", "known_error": "In our tests on 47 oxides of early transition metals, G₀W₀ from r²SCAN was nearly always too wide: by 0.3 eV on average against ten band gaps, and by 1.2 against 37 edges of absorption. With Ti, V or Cr that is probably partly because our basis is incomplete."}, "notes": ["For the gap with spin–orbit coupling, each band edge is moved as the coupling moves it in r²SCAN.", "The DFT code gives the quasiparticle levels, and our own scripts extrapolate them in plane waves and k-points and interpolate them onto a denser mesh of k-points."], "values": {"band_gap_eV": 1.43, "gap_type": "indirect", "valence_top_at": "Γ", "conduction_bottom_at": "L", "least_direct_gap_eV": 1.82, "least_direct_gap_at": "L", "numerical_error_eV": 0.06, "quasiparticle_weight_at_valence_top": 0.76, "quasiparticle_weight_at_conduction_bottom": 0.77, "gap_between_the_same_states_in_r²SCAN_eV": 0.67, "gap_between_the_same_states_with_bare_exchange_eV": 7.2, "band_gap_with_spin_orbit_eV": 1.27, "least_direct_gap_with_spin_orbit_eV": 1.77}, "structure": {"cell": {"a": 6.043, "c": 7.466}, "sites": [["Mg", "1a", 0, 0, 0], ["Mg", "2d", "1/3", "2/3", 0.0744], ["Ta", "6i", 0.1532, 0.8468, 0.6519], ["O", "2d", "1/3", "2/3", 0.8091], ["O", "3f", 0.5, 0, 0.5], ["O", "6i", 0.1563, 0.8437, 0.1725]], "relaxed_in": "r²SCAN", "starting_structure": "a guess, made by putting other elements into another crystal's structure, and relaxing or resizing it with learned potentials"}, "ground_state": {"method": "r²SCAN", "program": "dft", "energy_above_hull_meV_per_atom": 6, "band_gap_eV": 0.67, "band_gap_with_spin_orbit_eV": 0.51, "magnetic_order": "none"}, "notes_on_the_results": {"notes": ["On 72 k-points, with the screening and the empty bands cut off at 100 eV, G₀W₀'s gap is an unconverged 1.33 eV. Extrapolating the mesh, from 36 and 72 points, changes that by 0.00 eV. Extrapolating the basis, by runs with harder PAW files and cutoffs of up to 260 eV on a coarser mesh, and by a remainder that is fitted to higher cutoffs in small cells, changes it by +0.11 eV. The numerical error is about ±0.06 eV, mostly from the basis."]}, "run_times": {"this_property": ["G₀W₀@r²SCAN quasiparticle energies with their ground state, 3 runs (20 atoms): from 15 s (36 k-points, 623 bands, 100 eV screening cutoff) to 27 s (72 k-points, 623 bands, 100 eV screening cutoff) on 16 vCPUs (AMD EPYC), summing to 66 s.", "G₀W₀@r²SCAN quasiparticle energies with their ground state, 2 runs (20 atoms, 2×2×2 k-mesh): 15 s (623 bands, 100 eV screening cutoff) and 34 s (706 bands, 105 eV screening cutoff) on 4 vCPUs (AMD EPYC).", "G₀W₀@r²SCAN quasiparticle energies with their ground state (20 atoms, 2×2×2 k-mesh, 2,377 bands, 260 eV screening cutoff): 34 s on 60 vCPUs (Intel Xeon).", "r²SCAN single point with band energies, 2 runs (20 atoms, 5×5×5 k-mesh): 11 s (bands at 13 k-points) and 11 s (bands at 1 k-point) on 4 vCPUs (AMD EPYC).", "r²SCAN+SOC single point with band energies (20 atoms, 100 k-points, with a search for the band edges over many further k-points): 15 s on 16 vCPUs (AMD EPYC).", "Together these used 60 vCPU-minutes."]}}